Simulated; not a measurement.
{"series": "Diffusion of Be along interfaces of Mo (bcc)", "what_changes": "the liner or cap", "about": "These values are gathered from the members' own records, and the series may have further members that aren't given here. A pair of members is compared in the methods that have both. The methods disagree on it if two put it in opposite orders, each by more than any stated margin, and it's otherwise too close to tell if one is within that margin. Signs are counted likewise. A percentage is null where the mean size is within the margin. Agreement between methods doesn't show that they're right.", "quantities": [{"quantity": "activation energy in the easiest direction, in eV", "methods_and_checks": ["r²SCAN forms and saddles in the DFT code, from a learned potential's search, with the other methods as single points on those structures, scaled to their own lattices. They're at 0 K, with one defect in a small periodic cell. Each activation energy counts from the lowest state in its own cell, so an interface that binds the mover can have a higher one than the crystal and still carry more. H, B, C, N and O were made to travel only as interstitials. Guests weren't tried inside the liner or cap. This sort missed its lab check, of activation energies along wires' interfaces. Differences between liners or caps were off by 0.39 eV, or 128% of their measured size. Real liners and caps are often amorphous, and ours are crystals."], "members": [{"member": "coincidence interface of Mo(001) with TiN(001)", "r²SCAN": 3.07, "PBEsol": 2.92, "RPBE": 2.83}, {"member": "coincidence interface of Mo(110) with Ti-terminated TiN(111)", "r²SCAN": 3.08, "PBEsol": 3.08, "RPBE": 2.93}], "agreement": {"margin": 0.05, "all methods": {"on_each_member's_sign": {"agree": 2, "disagree": 0}, "on_each_pair's_order": {"agree": 0, "disagree": 0, "too_close_to_tell": 1}}, "PBEsol against r²SCAN": {"on_each_member's_sign": {"agree": 2, "disagree": 0}, "on_each_pair's_order": {"agree": 0, "disagree": 0, "too_close_to_tell": 1}, "mean_difference": -0.075, "mean_absolute_difference_as_percent_of_the_mean_size": 2.4, "mean_absolute_difference_in_changes_between_members_as_percent_of_their_mean_size": null}, "RPBE against r²SCAN": {"on_each_member's_sign": {"agree": 2, "disagree": 0}, "on_each_pair's_order": {"agree": 0, "disagree": 0, "too_close_to_tell": 1}, "mean_difference": -0.195, "mean_absolute_difference_as_percent_of_the_mean_size": 6.3, "mean_absolute_difference_in_changes_between_members_as_percent_of_their_mean_size": null}}}, {"quantity": "segregation energy of the lowest state, in eV (negative where it's bound)", "methods_and_checks": ["r²SCAN forms and saddles in the DFT code, from a learned potential's search, with the other methods as single points on those structures, scaled to their own lattices. They're at 0 K, with one defect in a small periodic cell. Each activation energy counts from the lowest state in its own cell, so an interface that binds the mover can have a higher one than the crystal and still carry more. H, B, C, N and O were made to travel only as interstitials. Guests weren't tried inside the liner or cap. This sort missed its lab check, of activation energies along wires' interfaces. Differences between liners or caps were off by 0.39 eV, or 128% of their measured size. Real liners and caps are often amorphous, and ours are crystals."], "members": [{"member": "coincidence interface of Mo(001) with TiN(001)", "r²SCAN": -2.11, "PBEsol": -1.97, "RPBE": -1.91}, {"member": "coincidence interface of Mo(110) with Ti-terminated TiN(111)", "r²SCAN": -0.19, "PBEsol": -0.12, "RPBE": -0.15}], "agreement": {"margin": 0.05, "all methods": {"on_each_member's_sign": {"agree": 2, "disagree": 0}, "on_each_pair's_order": {"agree": 1, "disagree": 0}}, "PBEsol against r²SCAN": {"on_each_member's_sign": {"agree": 2, "disagree": 0}, "on_each_pair's_order": {"agree": 1, "disagree": 0}, "mean_difference": 0.105, "mean_absolute_difference_as_percent_of_the_mean_size": 9.1, "mean_absolute_difference_in_changes_between_members_as_percent_of_their_mean_size": 3.6}, "RPBE against r²SCAN": {"on_each_member's_sign": {"agree": 2, "disagree": 0}, "on_each_pair's_order": {"agree": 1, "disagree": 0}, "mean_difference": 0.12, "mean_absolute_difference_as_percent_of_the_mean_size": 10.4, "mean_absolute_difference_in_changes_between_members_as_percent_of_their_mean_size": 8.3}}}, {"quantity": "activation energy in the easiest direction less the perfect crystal's, in eV", "methods_and_checks": ["r²SCAN forms and saddles in the DFT code, from a learned potential's search, with the other methods as single points on those structures, scaled to their own lattices. They're at 0 K, with one defect in a small periodic cell. Each activation energy counts from the lowest state in its own cell, so an interface that binds the mover can have a higher one than the crystal and still carry more. H, B, C, N and O were made to travel only as interstitials. Guests weren't tried inside the liner or cap. This sort missed its lab check, of activation energies along wires' interfaces. Differences between liners or caps were off by 0.39 eV, or 128% of their measured size. Real liners and caps are often amorphous, and ours are crystals."], "members": [{"member": "coincidence interface of Mo(001) with TiN(001)", "r²SCAN": -0.89, "PBEsol": -1.04, "RPBE": -0.89}, {"member": "coincidence interface of Mo(110) with Ti-terminated TiN(111)", "r²SCAN": -0.87, "PBEsol": -0.89, "RPBE": -0.79}], "agreement": {"margin": 0.05, "all methods": {"on_each_member's_sign": {"agree": 2, "disagree": 0}, "on_each_pair's_order": {"agree": 0, "disagree": 0, "too_close_to_tell": 1}}, "PBEsol against r²SCAN": {"on_each_member's_sign": {"agree": 2, "disagree": 0}, "on_each_pair's_order": {"agree": 0, "disagree": 0, "too_close_to_tell": 1}, "mean_difference": -0.085, "mean_absolute_difference_as_percent_of_the_mean_size": 9.7, "mean_absolute_difference_in_changes_between_members_as_percent_of_their_mean_size": null}, "RPBE against r²SCAN": {"on_each_member's_sign": {"agree": 2, "disagree": 0}, "on_each_pair's_order": {"agree": 0, "disagree": 0, "too_close_to_tell": 1}, "mean_difference": 0.04, "mean_absolute_difference_as_percent_of_the_mean_size": 4.5, "mean_absolute_difference_in_changes_between_members_as_percent_of_their_mean_size": null}}}, {"quantity": "activation energy of that mover's dilute flux in the easiest direction less the perfect crystal's, in eV (with the segregation energy counted)", "methods_and_checks": ["r²SCAN forms and saddles in the DFT code, from a learned potential's search, with the other methods as single points on those structures, scaled to their own lattices. They're at 0 K, with one defect in a small periodic cell. Each activation energy counts from the lowest state in its own cell, so an interface that binds the mover can have a higher one than the crystal and still carry more. H, B, C, N and O were made to travel only as interstitials. Guests weren't tried inside the liner or cap. This sort missed its lab check, of activation energies along wires' interfaces. Differences between liners or caps were off by 0.39 eV, or 128% of their measured size. Real liners and caps are often amorphous, and ours are crystals."], "members": [{"member": "coincidence interface of Mo(001) with TiN(001)", "r²SCAN": -2.99, "PBEsol": -3.0, "RPBE": -2.79}, {"member": "coincidence interface of Mo(110) with Ti-terminated TiN(111)", "r²SCAN": -1.06, "PBEsol": -1.01, "RPBE": -0.93}], "agreement": {"margin": 0.05, "all methods": {"on_each_member's_sign": {"agree": 2, "disagree": 0}, "on_each_pair's_order": {"agree": 1, "disagree": 0}}, "PBEsol against r²SCAN": {"on_each_member's_sign": {"agree": 2, "disagree": 0}, "on_each_pair's_order": {"agree": 1, "disagree": 0}, "mean_difference": 0.02, "mean_absolute_difference_as_percent_of_the_mean_size": 1.5, "mean_absolute_difference_in_changes_between_members_as_percent_of_their_mean_size": 3.1}, "RPBE against r²SCAN": {"on_each_member's_sign": {"agree": 2, "disagree": 0}, "on_each_pair's_order": {"agree": 1, "disagree": 0}, "mean_difference": 0.165, "mean_absolute_difference_as_percent_of_the_mean_size": 8.1, "mean_absolute_difference_in_changes_between_members_as_percent_of_their_mean_size": 3.6}}}]}